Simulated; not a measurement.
{"material": "P6₃/mmc Ru(10-10) on P-4m2 CdZnTe₂(100) [zincblende (110)]", "family": "metals on semiconductors and insulators", "design": {"substrate": "CdZnTe2", "film": "Ru", "fit": 1}, "method": "One abrupt interface between two stoichiometric slabs in vacuum, at 0 K, with the film strained to the substrate. Indices are on the axes of each space group's standard setting. Each crystal was relaxed beforehand in r²SCAN+rVV10 in VASP. The learned potential PET-MAD ranked its faces and endings, and with D3 chose the arrangement, and but for magnetic metals and some other magnets set the film's thinning and inner displacements and each slab's far face, which DFT holds as they are. r²SCAN+rVV10 in our DFT code (PAW, 480 eV, dipole correction) relaxed up to 6 Å on each side of the interface, and the same atoms of each slab alone, for up to three pairs of endings. The values are those of the pair with the highest work of separation less the cost of its two cuts, which is the potential's less what the bare slabs gain in DFT. Band edges are those of the unstrained bulk crystals in HSE06, plus any spin–orbit shift from r²SCAN in VASP, lined up by the atoms' potentials in each slab's middle, and followed to the interface along any field there.", "check_against_measurements": {"summary": "The barriers were compared with published measurements on 249 pairs, whatever face was measured and with a pair's two barriers related by its measured gap, and were 0.45 eV off for electrons and 0.53 for holes (root mean square), with the largest misses on wide gaps. Their differences between two substrates under one metal beat predicting none, though for electrons only narrowly without the gaps of over 5 eV, but those between two metals on one substrate didn't: they were 0.44 eV off against 0.38, though 70% of those measured at 0.2 eV or more had the right sign. The works were compared with those of 62 pairs, mostly from liquid drops on ceramics or glass and then raised by 28% (the median by which the solid metals' calculated surface energies exceed their liquids' measured surface tensions), and were 0.76 J/m² too high on average, most of all on nitrides, SiC and diamond, and their differences were worse than predicting none (1.04 against 0.54 J/m²). The dipole is unchecked. Where two metals' barriers were calculated to differ by 0.65 eV or more, the measured difference was typically a third of that, so a ranking of metals is the calculation's, and may not hold in real contacts. The 25 electron barriers that were calculated at 0.6 eV or less, with 1.5 eV or more for holes, were 0.5 eV too low on average. About a fifth of the library was added after this comparison: most of its magnets, ordered alloys and semimetals, every crystal of over 24 atoms, and those with Pr, Nd or a noble gas. Eleven electron barriers with those metals, seven of them Cr's, were then 0.77 eV off, or 0.43 without Cr on BN, which was 2.2 eV too low. Three more were stopped unfinished.", "properties": {"electron barrier": {"bar": "missed, with an error in a change of substrate of 0.63 eV, against a bar of 0.40 and 1.31 for predicting no change", "least_change_taken_as_resolved": "0.65 eV"}, "hole barrier": {"bar": "missed, with an error in a change of substrate of 0.80 eV, against a bar of 0.40 and 1.71 for predicting no change", "least_change_taken_as_resolved": "0.8 eV"}}, "failed": {"a barrier's change between two metals on one substrate": "an error of 0.44 eV, against a bar of 0.40 and 0.38 for predicting no change", "work of separation": "an error in a change of 1.04 J/m², against a bar of 0.45 and 0.54 for predicting no change"}}, "known_limit": "Against measurements of liquid metals on crystals with a gap, this method's works of separation did worse than predicting no change. They are those of ideal, clean faces, and can be many times the measured ones, above all on diamond, SiC and nitrides.", "warnings": ["Under this face, CdZnTe₂'s ordered cell has planes with unlike shares of Cd and Zn, where a random alloy's are alike. So its bare levels and the values belong to this ordering and ending, and needn't be the alloy's.", "CdZnTe₂ is a small ordered cell, which stands for a crystal whose mixed atoms are usually disordered. Its gap and band edges may differ from a random one's by a few tenths of an eV.", "Nothing tests how far the two crystals would react in time, or whether this interface could be grown. Other faces, endings or oxygen contents can give very different values."], "caution": "Some of these results are doubtful; see the notes after them.", "substrate": {"formula": "CdZnTe2", "space_group": "P-4m2", "lattice_lengths_A": [4.431, 4.431, 6.381], "face": "(100)", "cells_in_the_ending": 1, "outer_planes_before_relaxing": "ZnTe, CdTe at 2.2 Å", "on_the_relaxed_bare_face": "each element's outermost atom lies at a depth of 0.0 Å for Te, 0.8 Å for Zn and 2.3 Å for Cd", "hse06_gap_eV": 1.53, "r2scan_rvv10_gap_without_spin_orbit_coupling_eV": 1.36, "spin_orbit_coupling_included": true, "bare_ionisation_energy_eV": 5.42, "bare_electron_affinity_eV": 3.89}, "film": {"formula": "Ru", "space_group": "P6_3/mmc", "lattice_lengths_A": [2.699, 2.699, 4.267], "face": "(10-10)", "cells_in_the_ending": 1, "outer_planes_before_relaxing": "Ru, Ru at 0.8 Å, Ru at 2.3 Å", "note": "The lattice lengths are the unstrained crystal's, and the bare levels the strained film's.", "bare_work_function_eV": 4.84}, "fit": "7 cells of Ru(10-10) on 3 of CdZnTe₂(100), with [0001] along [010], in 84.8 Å² and 130 atoms; the film is strained by +3.8% and +1.3% in the plane and −1.3% along its normal", "values": {"electron_barrier_eV": 0.94, "hole_barrier_eV": 0.59, "work_of_separation_J_per_m2": 2.16, "shortest_distance_across_A": 2.54, "interface_dipole_eV": 0.01}, "standard_errors": {}, "definitions": {"electron_barrier_eV": "The substrate's conduction edge less the Fermi level.", "hole_barrier_eV": "The Fermi level less the substrate's valence edge.", "work_of_separation_J_per_m2": "The energy to part the interface into two relaxed slabs, with the film still strained.", "shortest_distance_across_A": "The shortest distance between an atom of the substrate and one of the film.", "interface_dipole_eV": "How far joining raises the film's levels against the substrate's, from where a common vacuum level puts them."}, "search": ["the learned potential PET-MAD, with D3's dispersion, relaxed 32 placings of 2 pairs of endings, and has a work of separation of 2.13 J/m² for this one", "CdZnTe₂ ends, before relaxing and in one cell of its face, in ZnTe, CdTe at 2.2 Å", "Ru ends, before relaxing and in one cell of its face, in Ru, Ru at 0.8 Å, Ru at 2.3 Å", "CdZnTe₂'s indices are on its ordered cell's axes, and its (100) is the (110) face of its parent zincblende"], "other_endings": ["in the same DFT with CdZnTe₂ ending in CdTe, ZnTe at 2.2 Å, which ranks 0.21 J/m² behind: electron barrier 0.37 eV, hole barrier 1.16 eV, dipole +0.68 eV and work of separation 1.95 J/m², with a bare ionisation energy of 5.32 eV for CdZnTe₂ and Ru–Te nearest across (its joined cell's furthest atom, of Cd, moved 1.30 Å; less sure, for a rearranged joined cell and the start of a reaction or of mixing)"], "bonding": "shortest distance across 2.54 Å (Ru–Zn, the film's atom first); contacts within 1.17 times their covalent radii and 0.7 Å of both atoms' shortest: Ru–Zn 11.8 per nm² at 2.54–2.70 Å, Ru–Te 11.8 per nm² at 2.59–2.72 Å, Ru–Cd 2.4 per nm² at 2.81–2.87 Å", "structure": {"cell_A": [[4.431, 0.0, 0.0], [0.0, 19.142, 0.0], [0.0, 0.0, 44.8]], "symbols": "Cd Te Zn Te Cd Te Zn Te Cd Te Zn Te Cd Te Zn Te Cd Te Zn Te Cd Te Zn Te Cd Te Zn Te Cd Te Zn Te Cd Te Zn Te Cd Te Zn Te Cd Te Zn Te Cd Te Zn Te Cd Te Zn Te Cd Te Zn Te Cd Te Zn Te Ru Ru Ru Ru Ru Ru Ru Ru Ru Ru Ru Ru Ru Ru Ru Ru Ru Ru Ru Ru Ru Ru Ru Ru Ru Ru Ru Ru Ru Ru Ru Ru Ru Ru Ru Ru Ru Ru Ru Ru Ru Ru Ru Ru Ru Ru Ru Ru Ru Ru Ru Ru Ru Ru Ru Ru Ru Ru Ru Ru Ru Ru Ru Ru Ru Ru Ru Ru Ru Ru", "substrate_atoms": 60, "positions_from_the_learned_potential_A": [[4.43, 18.68, 7.44], [2.21, 4.46, 6.73], [2.21, 3.23, 9.03], [4.43, 1.75, 9.09], [0.0, 0.0, 11.29], [2.22, 4.65, 11.29], [2.22, 3.19, 13.51], [0.0, 1.73, 13.51], [0.0, 0.0, 15.72], [2.22, 4.65, 15.72], [2.22, 3.19, 17.94], [0.0, 1.73, 17.94], [0.0, 0.0, 20.16], [2.22, 4.65, 20.16], [2.17, 2.82, 22.08], [4.4, 1.52, 22.52], [0.16, 18.5, 25.82], [2.13, 4.62, 24.15], [1.54, 4.59, 26.64], [3.22, 1.99, 26.57], [4.43, 5.92, 7.44], [2.21, 10.85, 6.73], [2.21, 9.61, 9.03], [4.43, 8.13, 9.09], [0.0, 6.38, 11.29], [2.22, 11.03, 11.29], [2.22, 9.57, 13.51], [0.0, 8.11, 13.51], [0.0, 6.38, 15.72], [2.22, 11.03, 15.72], [2.22, 9.57, 17.94], [0.0, 8.11, 17.94], [0.0, 6.38, 20.16], [2.22, 11.03, 20.16], [2.21, 9.58, 22.3], [4.43, 8.19, 22.32], [4.37, 6.26, 24.3], [2.27, 11.13, 24.42], [1.61, 10.14, 26.68], [3.2, 7.63, 26.56], [4.43, 12.3, 7.44], [2.21, 17.23, 6.73], [2.21, 15.99, 9.03], [4.43, 14.51, 9.09], [0.0, 12.76, 11.29], [2.22, 17.41, 11.29], [2.22, 15.95, 13.51], [0.0, 14.49, 13.51], [0.0, 12.76, 15.72], [2.22, 17.41, 15.72], [2.22, 15.95, 17.94], [0.0, 14.49, 17.94], [0.0, 12.76, 20.16], [2.22, 17.41, 20.16], [2.23, 15.9, 22.34], [0.02, 14.43, 22.53], [0.06, 12.85, 24.94], [2.34, 17.78, 24.23], [2.36, 17.07, 26.8], [2.31, 14.26, 26.71], [2.32, 1.99, 38.07], [0.11, 0.62, 37.46], [2.33, 0.62, 35.94], [0.11, 18.4, 35.19], [2.33, 1.99, 33.6], [0.11, 0.63, 32.88], [2.32, 0.63, 31.32], [0.11, 18.4, 30.57], [2.29, 1.99, 29.05], [0.14, 0.61, 28.34], [2.32, 4.72, 38.07], [0.11, 3.36, 37.46], [2.33, 3.36, 35.94], [0.11, 1.99, 35.19], [2.33, 4.73, 33.6], [0.11, 3.36, 32.88], [2.32, 3.36, 31.31], [0.12, 2.0, 30.57], [2.33, 4.74, 29.08], [0.09, 3.38, 28.35], [2.32, 7.46, 38.07], [0.11, 6.09, 37.46], [2.33, 6.09, 35.94], [0.11, 4.73, 35.19], [2.33, 7.46, 33.6], [0.11, 6.1, 32.88], [2.32, 6.1, 31.32], [0.1, 4.74, 30.58], [2.3, 7.44, 29.05], [0.11, 6.08, 28.3], [2.32, 10.19, 38.07], [0.11, 8.83, 37.46], [2.33, 8.83, 35.94], [0.11, 7.46, 35.19], [2.33, 10.2, 33.6], [0.11, 8.82, 32.87], [2.32, 8.82, 31.32], [0.12, 7.45, 30.56], [2.35, 10.21, 29.11], [0.14, 8.87, 28.36], [2.32, 12.93, 38.07], [0.11, 11.56, 37.46], [2.33, 11.56, 35.94], [0.11, 10.19, 35.19], [2.33, 12.93, 33.6], [0.11, 11.57, 32.88], [2.33, 11.57, 31.33], [0.11, 10.21, 30.59], [2.32, 12.86, 29.02], [0.07, 11.52, 28.35], [2.32, 15.66, 38.07], [0.11, 14.3, 37.46], [2.33, 14.3, 35.94], [0.11, 12.93, 35.19], [2.33, 15.67, 33.6], [0.11, 14.3, 32.86], [2.32, 14.29, 31.28], [0.11, 12.93, 30.53], [2.33, 15.69, 29.02], [0.1, 14.26, 28.26], [2.32, 18.4, 38.07], [0.11, 17.03, 37.46], [2.33, 17.03, 35.94], [0.11, 15.66, 35.19], [2.33, 18.4, 33.6], [0.11, 17.03, 32.87], [2.33, 17.03, 31.29], [0.11, 15.65, 30.53], [2.33, 18.41, 29.06], [0.12, 17.09, 28.34]], "relaxed_positions_A": [[4.43, 18.68, 7.44], [2.21, 4.46, 6.73], [2.21, 3.23, 9.03], [4.43, 1.75, 9.09], [0.0, 0.0, 11.29], [2.22, 4.65, 11.29], [2.22, 3.19, 13.51], [0.0, 1.73, 13.51], [0.0, 0.0, 15.72], [2.22, 4.65, 15.72], [2.22, 3.19, 17.94], [0.0, 1.73, 17.94], [0.0, 0.0, 20.16], [2.22, 4.65, 20.16], [2.16, 2.8, 22.05], [4.39, 1.51, 22.51], [0.16, 18.47, 25.86], [2.09, 4.59, 24.15], [1.47, 4.63, 26.64], [3.24, 1.98, 26.58], [4.43, 5.92, 7.44], [2.21, 10.85, 6.73], [2.21, 9.61, 9.03], [4.43, 8.13, 9.09], [0.0, 6.38, 11.29], [2.22, 11.03, 11.29], [2.22, 9.57, 13.51], [0.0, 8.11, 13.51], [0.0, 6.38, 15.72], [2.22, 11.03, 15.72], [2.22, 9.57, 17.94], [0.0, 8.11, 17.94], [0.0, 6.38, 20.16], [2.22, 11.03, 20.16], [2.21, 9.57, 22.3], [4.42, 8.18, 22.33], [4.31, 6.22, 24.26], [2.28, 11.12, 24.42], [1.57, 10.21, 26.7], [3.2, 7.6, 26.59], [4.43, 12.3, 7.44], [2.21, 17.23, 6.73], [2.21, 15.99, 9.03], [4.43, 14.51, 9.09], [0.0, 12.76, 11.29], [2.22, 17.41, 11.29], [2.22, 15.95, 13.51], [0.0, 14.49, 13.51], [0.0, 12.76, 15.72], [2.22, 17.41, 15.72], [2.22, 15.95, 17.94], [0.0, 14.49, 17.94], [0.0, 12.76, 20.16], [2.22, 17.41, 20.16], [2.23, 15.91, 22.36], [0.01, 14.44, 22.52], [0.07, 12.84, 24.91], [2.34, 17.78, 24.25], [2.36, 17.07, 26.84], [2.31, 14.27, 26.73], [2.33, 1.99, 38.09], [0.12, 0.62, 37.47], [2.34, 0.62, 35.96], [0.12, 18.39, 35.21], [2.33, 1.99, 33.62], [0.12, 0.62, 32.89], [2.34, 0.63, 31.32], [0.11, 18.4, 30.59], [2.31, 1.98, 29.06], [0.16, 0.6, 28.36], [2.33, 4.72, 38.09], [0.12, 3.35, 37.47], [2.34, 3.35, 35.96], [0.12, 1.99, 35.21], [2.33, 4.72, 33.62], [0.12, 3.35, 32.9], [2.33, 3.36, 31.31], [0.11, 1.98, 30.59], [2.34, 4.73, 29.09], [0.12, 3.36, 28.37], [2.33, 7.45, 38.09], [0.12, 6.09, 37.47], [2.34, 6.09, 35.96], [0.12, 4.72, 35.21], [2.33, 7.46, 33.62], [0.12, 6.09, 32.9], [2.33, 6.09, 31.31], [0.1, 4.73, 30.6], [2.32, 7.46, 29.07], [0.12, 6.08, 28.34], [2.33, 10.19, 38.09], [0.12, 8.82, 37.47], [2.34, 8.82, 35.96], [0.12, 7.46, 35.21], [2.33, 10.19, 33.62], [0.12, 8.82, 32.9], [2.34, 8.81, 31.32], [0.13, 7.45, 30.58], [2.37, 10.2, 29.11], [0.14, 8.88, 28.37], [2.33, 12.92, 38.09], [0.12, 11.56, 37.47], [2.34, 11.56, 35.96], [0.12, 10.19, 35.21], [2.33, 12.93, 33.62], [0.12, 11.57, 32.9], [2.32, 11.56, 31.33], [0.13, 10.21, 30.62], [2.34, 12.89, 29.05], [0.05, 11.52, 28.39], [2.33, 15.66, 38.09], [0.12, 14.29, 37.47], [2.34, 14.29, 35.96], [0.12, 12.92, 35.21], [2.33, 15.66, 33.62], [0.12, 14.29, 32.88], [2.33, 14.29, 31.3], [0.13, 12.91, 30.56], [2.34, 15.66, 29.06], [0.11, 14.25, 28.3], [2.33, 18.39, 38.09], [0.12, 17.03, 37.47], [2.34, 17.03, 35.96], [0.12, 15.66, 35.21], [2.33, 18.4, 33.62], [0.12, 17.02, 32.88], [2.33, 17.03, 31.3], [0.12, 15.65, 30.55], [2.33, 18.4, 29.08], [0.13, 17.07, 28.37]], "largest_force_eV_per_A": 0.042}, "notes_on_the_results": {"warnings": ["The joined cell has rearranged, moving an atom of Te in CdZnTe₂ by 2.1 Å, and another search could end elsewhere."]}, "run_times": ["structure search with the learned potential PET-MAD and D3 (130 atoms): 288 s on 16 vCPUs (AMD EPYC).", "r²SCAN+rVV10 potentials and edges of a bulk crystal in our DFT code (4 atoms): 5 s on 16 vCPUs (AMD EPYC).", "HSE06 band edges of a bulk crystal in our DFT code (4 atoms): 8 s on 16 vCPUs (AMD EPYC).", "r²SCAN+rVV10 relaxation of a slab in our DFT code, 5 runs (60 to 130 atoms): 39 to 1,034 s each on 16 vCPUs (AMD EPYC, Intel Xeon).", "r²SCAN+rVV10 single point of a slab in our DFT code, 2 runs (130 atoms): 184 to 350 s each on 60 vCPUs (AMD EPYC, Intel Xeon).", "r²SCAN+rVV10 single point of a slab in our DFT code, 3 runs (60 to 70 atoms): 25 to 104 s each on 16 vCPUs (AMD EPYC)."]}